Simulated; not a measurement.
{"formula": "InAlF4", "space_group": "I4/mcm", "property": "Bader charges", "method": {"name": "r²SCAN, with Bader's analysis of the density", "program": "our DFT code", "known_error": "In our tests on over 100 crystals, our DFT code's and VASP's mean charges of an element differed by 0.01 e in the median, and by about 0.3 e at most, in perchlorates, where our DFT code's match a calculation with all the electrons."}, "notes": ["A Bader charge is not an oxidation state: in a salt it's usually smaller, and in an alloy it also counts how the atoms share the space.", "Our own script averages the atoms' charges, and gives any maximum of the density on a bond between two like atoms of a non-metal or metalloid to those atoms.", "The remaining notes are on the crystal's structure and ground state.", "The gap of a halide in r²SCAN is typically 25 to 35% too narrow, by our tests."], "caution": "The crystal's structure or ground state is in some doubt; see the notes after the results.", "structure": {"cell": {"a": 5.072, "c": 12.762}, "sites": [["In", "4b", 0, 0.5, 0.25], ["Al", "4c", 0, 0, 0], ["F", "8f", 0, 0, 0.1392], ["F", "8h", 0.2031, 0.7031, 0]], "relaxed_in": "r²SCAN", "starting_structure": "a guess, made by putting other elements into another crystal's structure, and relaxing or resizing it with learned potentials"}, "values": {"mean_charges_e": {"In": 0.94, "Al": 2.65, "F": -0.9}, "mean_basin_volumes_Å3": {"In": 25.6, "Al": 3.0, "F": 13.4}}, "ground_state": {"method": "r²SCAN", "program": "our DFT code", "energy_above_hull_meV_per_atom": 39, "magnetic_order": "none"}, "notes_on_the_results": {"notes": ["The remaining notes are on the crystal's structure and ground state.", "Another structure of this formula, one built by analogy with a form of TlAlF₄, in space group Imma, lies 17 meV per atom below the crystal."]}, "run_times": {"this_property": ["Our DFT code, r²SCAN single point with Bader charges (12 atoms, 243 k-points): 9 s on 4 vCPUs (AMD EPYC)."]}}